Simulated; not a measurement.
{"formula": "MgNiAl9", "space_group": "P6_3/mmc", "property": "orbital make-up of the electronic states", "method": {"name": "r²SCAN, with Löwdin's projections of the states", "program": "our DFT code", "known_error": "In our tests on 61 crystals, our DFT code and VASP agreed within 0.05 eV on a centre and 1 point on a share nine times in ten, but another choice of orbitals often changes a share by 10 to 60% of itself, and typically moves a centre by 0.1 eV, or by 0.3 for an early metal's d and 0.7 for a metal's p."}, "notes": ["Our DFT code projects the states on free atoms' orbitals, made orthogonal by Löwdin's method, and our own script averages over energy, so counts and shares are approximate.", "A shell's centre is the mean energy of the middle 80% of its filled states, over all its element's atoms, and its marks are the means around their 10% and 90% points. Its count includes its share of the bonds, so a formally empty shell has one too.", "Energies are from the Fermi level, and states are counted down to −12 eV, or −17 for Al 3p. A shell may have gaps between its marks, so its centre is a mean and needn't be a level. Weight in a distant band can pull a mark far out, and the centre too.", "Densities of states are of both spins, and are converged to about 5%, except beside narrow peaks and in dips. Those at the Fermi level are averaged over about 0.1 eV, so beside a steep edge they take in its tail.", "The rest of the states lies in shells that aren't named, such as most elements' outer s, or in no orbital, as between the atoms. Most metals' empty p shells aren't projected on, so their neighbours' counts and shares take in part of that weight."], "values": {"filled_shells": {"Ni 3d": {"electrons_per_atom": 8.9, "centre_eV": -3.01, "lower_mark_eV": -4.3, "upper_mark_eV": -1.8}, "Al 3p": {"electrons_per_atom": 2.2, "centre_eV": -3.94, "lower_mark_eV": -8.3, "upper_mark_eV": -0.8}}, "states_at_the_fermi_level_per_eV_per_atom": 0.3, "mean_states_per_eV_per_atom_in_ranges_from_the_fermi_level": {"−1.5 to 0 eV": 0.36, "−0.3 to 0 eV": 0.31, "0 to 0.3 eV": 0.3, "0 to 1.5 eV": 0.36}, "shares_at_the_fermi_level_percent": {"Al 3p": 57, "Ni 3d": 8, "the rest": 35}, "states_at_the_fermi_level_per_eV_per_atom_of_its_element": {"Ni 3d": 0.25, "Al 3p": 0.21}}, "structure": {"cell": {"a": 7.5, "c": 7.73}, "sites": [["Mg", "2b", 0, 0, 0.25], ["Ni", "2c", "1/3", "2/3", 0.25], ["Al", "6h", 0.5264, 0.0528, 0.25], ["Al", "12k", 0.2044, 0.4088, 0.0243]], "relaxed_in": "r²SCAN", "starting_structure": "a guess, made by putting other elements into another crystal's structure, and relaxing or resizing it with learned potentials"}, "ground_state": {"method": "r²SCAN", "program": "our DFT code", "energy_above_hull_meV_per_atom": 48, "magnetic_order": "none"}, "notes_on_the_results": {"notes": ["Within 1.5 eV of the Fermi level the density of states, per eV and atom and averaged over about 0.1 eV, is highest (0.46) at the lower end of that range. Within 1.5 eV of the Fermi level it is lowest (0.26) at −0.35 eV."]}, "run_times": {"this_property": ["Our DFT code, r²SCAN single point with density of states (22 atoms, 180 k-points, 900-point k-mesh for the density of states): 20 s on 16 vCPUs (AMD EPYC)."]}}